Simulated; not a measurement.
{"series": "Thermal ALD from MoCl4 and Si3H8", "what_changes": "the film or its face", "about": "These values are gathered from the members' own records, and the series may have further members that aren't given here. A pair of members is compared in the methods that have both. The methods disagree on it if two put it in opposite orders, each by more than any stated margin, and it's otherwise too close to tell if one is within that margin. Signs are counted likewise. A percentage is null where the mean size is within the margin. Agreement between methods doesn't show that they're right.", "quantities": [{"quantity": "the lowest temperature at which the film grows, limited or not, in K", "methods_and_checks": ["Our own mean-field simulations of thermal ALD on one face of the film, every 25 °C from 50 to 650 °C, with rate constants from plane-wave DFT: rev-vdW-DF2's structures and vibrations, and each functional's single points. Doses are 10 Pa of the precursor for 2 s and 100 Pa of each co-reactant for 10 s. optB88-vdW is close kin to rev-vdW-DF2, and RPBE has no dispersion, which can give a molecule a false barrier to landing. The model has only the film's own surface and buries free carbon only where a quantity says so, so it can miss the decomposition that ends a real window. It assumes that by-products never return, so that an uphill cycle can run, that a dose of Si or B limits itself, and that just one layer of a compound film can react in a cycle, and mixes freely. It also assumes that H and a co-reactant's own species don't crowd the precursor's, though in DFT's layers they do. Many windows rest on that, so a note gives rev-vdW-DF2's value with shared crowding where it differs. Each cycle has its own list of steps, whose choice can change a carbon-bearing precursor's growth hundreds of times, and decide whether there is any. A full layer can jam, since a step's products need their whole size in it, which can give a false lack of growth. Growth can be very sensitive to those sizes: making one residue 7% smaller cut one cycle's a hundredfold, and giving fragments that differ only in H their own sizes, in place of one, moved some onsets by over 200 K, in several functionals alike. Growth counts as the film's where it's near its composition, the precursor doesn't go on depositing with its residues, and no one foreign solid stays favoured, with over one atom a nm² of its foreign elements on the face, through all the doses (in unlimited growth, the precursor's) of the last cycle, or of most of the last ones where they swing. One usually is after some dose, so a real film may be impure. Growth doesn't count as self-limited where a longer dose of the precursor, or of a co-reactant with Al or Zn, was found to raise the deposit steeply, to several layers. All four functionals put every checked deposition from a halide, a carbonyl or RuO4 too far uphill, by about half of its enthalpy's mean size, so a lack of growth, or etching, may be false even where they agree. This model missed our pass mark against published processes (70% of each outcome right, and temperatures within 50 K, better than guessing their median and 75% in order). So did an earlier version, whose cases guided its changes. It ran at its own doses, on flat faces, and is fitted to no case, but wasn't built blind to any. Growth counted, self-limited or not, at any temperature that the paper tried, unless one foreign solid stayed favoured. The figures are rev-vdW-DF2's. Its new cases are too few for a pass. Of 6 processes that grew the metal, it grew it in 3, but all of those are just old cases with one more dose. In 6 that grew an oxide or a nitride, it grew no metal, but nothing else either. For 7 precursors, its temperatures of decomposition were a mean 219 K from the published ones (42% of the absolute temperature; +162 K with its sign), or 120 K (23%; +40 K) if their carbon can become graphite, against 85 K for guessing their median. Many of the published ones are only upper bounds, and one is disputed. On the old cases, which are no test of the changes, it grew the metal in 19 of the 24 that did (RPBE in 4, and rev-vdW-DF2 in 2 if every adsorbate crowds every other), and wrongly in 3 of the 11 that didn't. It was off by 78 K (16%; +58 K) in 18 lowest reported temperatures of growth, against 47 K for guessing, and by 267 K (50%; +255 K) in 8 of decomposition, or 126 K (24%; +37 K) with graphite, against 86 K. Temperatures outside 50 to 650 °C count as those ends, and without graphite 9 of the 15 precursors didn't decompose below 650 °C. Most of the processes that grew the metal burn the ligands of Ru, Rh or Ir, and none confirms the model's growth from a chloride, or of a silicide or an aluminide. The model also missed our pass mark on published processes for Co, Cu, Ni, Pt, W and four nitrides, with no silicide or aluminide among them. They were listed beforehand, but the model was then changed after runs on closely related cycles, and a few weren't calculated. In rev-vdW-DF2 it grew the metal in 13 of 15 that did (7 if every adsorbate crowds every other, and 4 in RPBE), though two of those were only a Cu precursor's own decomposition. The count stayed at 13 until more of nitrogen's steps were added, which made it 14, but that came after these results had been seen, so the gain is no test. It grew the metal in just 2 of 12 more that had been set aside as poorer tests. It grew a conducting nitride in 2 of 10 that did, and only from 450 °C. Of 28 that gave an oxide, another nitride or nothing, it wrongly grew the conductor in 11 (4 with that crowding), and nothing in 14. With O₂ or O₃ as the only co-reactant, all 12 processes of Co, Cu, Ni and W really gave oxides, but it gave the metal in 7. It was off by a mean 122 K (23% of the absolute temperature; +89 K with its sign) in 11 lowest reported temperatures of growth, most of all on the nitrides, against 79 K for guessing their median. In 11 temperatures of decomposition, many only bounds and none on Cu or Ni, it was off by 264 K (51%; +264 K), or 135 K (26%; +84 K) with graphite, against 66 K. Those figures count as 650 °C the 2 that didn't grow below that, and the 7 that didn't decompose (1 with graphite)."], "members": [{"member": "Mo₃Si(110)", "note": "None up to 923 K in rev-vdW-DF2, r²SCAN+rVV10, optB88-vdW and RPBE."}, {"member": "Mo₅Si₃(110)", "note": "None up to 923 K in rev-vdW-DF2, r²SCAN+rVV10, optB88-vdW and RPBE. MoCl3 leaves as fast as its vapour pressure in the model allows at 350 to 400 °C in rev-vdW-DF2; 350 to 425 °C in r²SCAN+rVV10; 375 to 425 °C in optB88-vdW. That rate is an upper bound, and the pressure can be several powers of ten off, so any etching, onset or end of growth there is unsure. Such swings need the model's uniform layer, and may not be real."}, {"member": "hexagonal MoSi₂(10-11)", "note": "None up to 923 K in RPBE. With shared crowding, 573 K. At 300 °C rev-vdW-DF2 favours solid MoCl2 after MoCl4, by 0.08 eV an atom. The model keeps such atoms on top, for another dose to remove, so a real film may be less pure, or that solid. In rev-vdW-DF2 at 225 to 400 °C a dose converts or removes nearly all of the main solid in the one layer within reach, so with a deeper reach it might go on. Near or below the simulated amounts of Cl*, DFT's layers rebuild the face or react, so their saturation is unsure, and a real face may go on reacting."}, {"member": "tetragonal MoSi₂(110)", "note": "With shared crowding, 523 K. MoCl3 leaves as fast as its vapour pressure in the model allows at 350 °C in rev-vdW-DF2; 350 to 450 °C in r²SCAN+rVV10. That rate is an upper bound, and the pressure can be several powers of ten off, so any etching, onset or end of growth there is unsure.", "r²SCAN+rVV10": 523.0, "RPBE": 423.0}, {"member": "tetragonal MoSi₂(112)", "note": "None up to 923 K in RPBE. With shared crowding, 823 K. At 350 °C rev-vdW-DF2 favours solid MoCl2 after MoCl4, by 0.08 eV an atom. The model keeps such atoms on top, for another dose to remove, so a real film may be less pure, or that solid. Up to 400 °C the film is etched as MoCl3 in only some functionals (375 to 400 °C in RPBE), so that may be their error. At 375 °C that gas's vapour pressure is about 1e-4 Pa in rev-vdW-DF2, 1e-5 Pa in r²SCAN+rVV10, 1e-5 Pa in optB88-vdW and 1e8 Pa in RPBE. In rev-vdW-DF2 at 300 to 400 °C a dose converts or removes nearly all of the main solid in the one layer within reach, so with a deeper reach it might go on. Near or below the simulated amounts of Si*, DFT's layers rebuild the face or react, so their saturation is unsure, and a real face may go on reacting.", "rev-vdW-DF2": 573.0, "r²SCAN+rVV10": 623.0, "optB88-vdW": 573.0}]}, {"quantity": "the width of the film's window of self-limited growth up to 400 °C, in K (25 for each temperature in it)", "methods_and_checks": ["Our own mean-field simulations of thermal ALD on one face of the film, every 25 °C from 50 to 650 °C, with rate constants from plane-wave DFT: rev-vdW-DF2's structures and vibrations, and each functional's single points. Doses are 10 Pa of the precursor for 2 s and 100 Pa of each co-reactant for 10 s. optB88-vdW is close kin to rev-vdW-DF2, and RPBE has no dispersion, which can give a molecule a false barrier to landing. The model has only the film's own surface and buries free carbon only where a quantity says so, so it can miss the decomposition that ends a real window. It assumes that by-products never return, so that an uphill cycle can run, that a dose of Si or B limits itself, and that just one layer of a compound film can react in a cycle, and mixes freely. It also assumes that H and a co-reactant's own species don't crowd the precursor's, though in DFT's layers they do. Many windows rest on that, so a note gives rev-vdW-DF2's value with shared crowding where it differs. Each cycle has its own list of steps, whose choice can change a carbon-bearing precursor's growth hundreds of times, and decide whether there is any. A full layer can jam, since a step's products need their whole size in it, which can give a false lack of growth. Growth can be very sensitive to those sizes: making one residue 7% smaller cut one cycle's a hundredfold, and giving fragments that differ only in H their own sizes, in place of one, moved some onsets by over 200 K, in several functionals alike. Growth counts as the film's where it's near its composition, the precursor doesn't go on depositing with its residues, and no one foreign solid stays favoured, with over one atom a nm² of its foreign elements on the face, through all the doses (in unlimited growth, the precursor's) of the last cycle, or of most of the last ones where they swing. One usually is after some dose, so a real film may be impure. Growth doesn't count as self-limited where a longer dose of the precursor, or of a co-reactant with Al or Zn, was found to raise the deposit steeply, to several layers. All four functionals put every checked deposition from a halide, a carbonyl or RuO4 too far uphill, by about half of its enthalpy's mean size, so a lack of growth, or etching, may be false even where they agree. This model missed our pass mark against published processes (70% of each outcome right, and temperatures within 50 K, better than guessing their median and 75% in order). So did an earlier version, whose cases guided its changes. It ran at its own doses, on flat faces, and is fitted to no case, but wasn't built blind to any. Growth counted, self-limited or not, at any temperature that the paper tried, unless one foreign solid stayed favoured. The figures are rev-vdW-DF2's. Its new cases are too few for a pass. Of 6 processes that grew the metal, it grew it in 3, but all of those are just old cases with one more dose. In 6 that grew an oxide or a nitride, it grew no metal, but nothing else either. For 7 precursors, its temperatures of decomposition were a mean 219 K from the published ones (42% of the absolute temperature; +162 K with its sign), or 120 K (23%; +40 K) if their carbon can become graphite, against 85 K for guessing their median. Many of the published ones are only upper bounds, and one is disputed. On the old cases, which are no test of the changes, it grew the metal in 19 of the 24 that did (RPBE in 4, and rev-vdW-DF2 in 2 if every adsorbate crowds every other), and wrongly in 3 of the 11 that didn't. It was off by 78 K (16%; +58 K) in 18 lowest reported temperatures of growth, against 47 K for guessing, and by 267 K (50%; +255 K) in 8 of decomposition, or 126 K (24%; +37 K) with graphite, against 86 K. Temperatures outside 50 to 650 °C count as those ends, and without graphite 9 of the 15 precursors didn't decompose below 650 °C. Most of the processes that grew the metal burn the ligands of Ru, Rh or Ir, and none confirms the model's growth from a chloride, or of a silicide or an aluminide. The model also missed our pass mark on published processes for Co, Cu, Ni, Pt, W and four nitrides, with no silicide or aluminide among them. They were listed beforehand, but the model was then changed after runs on closely related cycles, and a few weren't calculated. In rev-vdW-DF2 it grew the metal in 13 of 15 that did (7 if every adsorbate crowds every other, and 4 in RPBE), though two of those were only a Cu precursor's own decomposition. The count stayed at 13 until more of nitrogen's steps were added, which made it 14, but that came after these results had been seen, so the gain is no test. It grew the metal in just 2 of 12 more that had been set aside as poorer tests. It grew a conducting nitride in 2 of 10 that did, and only from 450 °C. Of 28 that gave an oxide, another nitride or nothing, it wrongly grew the conductor in 11 (4 with that crowding), and nothing in 14. With O₂ or O₃ as the only co-reactant, all 12 processes of Co, Cu, Ni and W really gave oxides, but it gave the metal in 7. It was off by a mean 122 K (23% of the absolute temperature; +89 K with its sign) in 11 lowest reported temperatures of growth, most of all on the nitrides, against 79 K for guessing their median. In 11 temperatures of decomposition, many only bounds and none on Cu or Ni, it was off by 264 K (51%; +264 K), or 135 K (26%; +84 K) with graphite, against 66 K. Those figures count as 650 °C the 2 that didn't grow below that, and the 7 that didn't decompose (1 with graphite)."], "members": [{"member": "Mo₃Si(110)", "rev-vdW-DF2": 0.0, "r²SCAN+rVV10": 0.0, "optB88-vdW": 0.0, "RPBE": 0.0}, {"member": "Mo₅Si₃(110)", "note": "MoCl3 leaves as fast as its vapour pressure in the model allows at 350 to 400 °C in rev-vdW-DF2; 350 to 425 °C in r²SCAN+rVV10; 375 to 425 °C in optB88-vdW. That rate is an upper bound, and the pressure can be several powers of ten off, so any etching, onset or end of growth there is unsure. Such swings need the model's uniform layer, and may not be real.", "rev-vdW-DF2": 0.0, "r²SCAN+rVV10": 0.0, "optB88-vdW": 0.0, "RPBE": 0.0}, {"member": "hexagonal MoSi₂(10-11)", "note": "With shared crowding, 100 K. At 300 °C rev-vdW-DF2 favours solid MoCl2 after MoCl4, by 0.08 eV an atom. The model keeps such atoms on top, for another dose to remove, so a real film may be less pure, or that solid. In rev-vdW-DF2 at 225 to 400 °C a dose converts or removes nearly all of the main solid in the one layer within reach, so with a deeper reach it might go on. Near or below the simulated amounts of Cl*, DFT's layers rebuild the face or react, so their saturation is unsure, and a real face may go on reacting.", "RPBE": 0.0}, {"member": "tetragonal MoSi₂(110)", "note": "MoCl3 leaves as fast as its vapour pressure in the model allows at 350 °C in rev-vdW-DF2; 350 to 450 °C in r²SCAN+rVV10. That rate is an upper bound, and the pressure can be several powers of ten off, so any etching, onset or end of growth there is unsure."}, {"member": "tetragonal MoSi₂(112)", "note": "With shared crowding, 0 K. At 350 °C rev-vdW-DF2 favours solid MoCl2 after MoCl4, by 0.08 eV an atom. The model keeps such atoms on top, for another dose to remove, so a real film may be less pure, or that solid. Up to 400 °C the film is etched as MoCl3 in only some functionals (375 to 400 °C in RPBE), so that may be their error. At 375 °C that gas's vapour pressure is about 1e-4 Pa in rev-vdW-DF2, 1e-5 Pa in r²SCAN+rVV10, 1e-5 Pa in optB88-vdW and 1e8 Pa in RPBE. In rev-vdW-DF2 at 300 to 400 °C a dose converts or removes nearly all of the main solid in the one layer within reach, so with a deeper reach it might go on. Near or below the simulated amounts of Si*, DFT's layers rebuild the face or react, so their saturation is unsure, and a real face may go on reacting.", "rev-vdW-DF2": 125.0, "optB88-vdW": 125.0, "RPBE": 0.0}]}]}